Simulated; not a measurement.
{"material": "amorphous Si₆₈Al₃₂ oxynitride with 32% N", "family": "silicate, aluminate and oxynitride glasses", "design": {"Al": 32, "Mg": 0, "Sr": 0, "La": 0, "Y": 0, "Sc": 0, "Ta": 0, "Ti": 0, "nitrogen": 32}, "nominal_atomic_percent": {"Si": 26.29, "Al": 12.37, "O": 41.71, "N": 19.63}, "method": "One small cell of this glass, which a learned potential quenched from the melt. r²SCAN in the DFT code relaxed the atoms without spin, in a cell whose volume the potential had set, and HSE06 was run on the result. A gap lies between a cell's highest filled and lowest empty levels at Γ, so tail and defect states count. The formation energy is from the elements' crystals and O₂ and N₂ molecules, with no correction. The quench is many orders of magnitude faster than any real melt's, and the glass has no hydrogen or pores, so a deposited film may be denser or lighter. This composition may crystallise, unmix or lose nitrogen when it is really melted.", "check_against_measurements": "None of these values has been checked against measurements.", "atoms_in_the_cell": {"Al": 10, "N": 16, "O": 33, "Si": 21}, "shows_crystalline_order": false, "formation_energy_ev_per_atom": -2.287, "r2scan_gap_ev": 3.761, "hse06_gap_ev": 4.721, "relaxation": {"converged": true, "steps": 5, "energy_change_ev": -0.094, "largest_force_left_ev_per_angstrom": 0.047}, "structure_from_the_learned_potential": {"cubic_cell_side_angstrom": 9.976, "positions_angstrom": {"Al": [[8.087, 5.63, 5.96], [4.816, 4.102, 8.621], [4.105, 1.656, 0.451], [3.523, 1.024, 3.862], [1.53, 9.157, 4.074], [1.078, 5.886, 5.911], [8.282, 7.383, 0.838], [1.538, 2.561, 4.921], [1.649, 1.373, 1.984], [8.605, 1.963, 4.194]], "N": [[3.882, 5.646, 9.035], [4.596, 0.702, 5.411], [0.776, 6.821, 7.529], [7.319, 8.951, 0.897], [2.544, 2.096, 9.568], [1.573, 1.031, 3.826], [1.268, 5.016, 9.685], [5.201, 6.649, 6.468], [1.311, 9.521, 8.535], [8.808, 3.7, 3.363], [8.702, 4.375, 7.228], [6.069, 9.669, 3.356], [0.702, 2.867, 1.363], [5.735, 7.907, 8.633], [0.413, 2.476, 8.363], [6.851, 5.291, 4.642]], "O": [[9.937, 7.663, 0.094], [6.332, 4.876, 8.357], [3.307, 2.687, 4.951], [4.845, 8.17, 1.358], [3.054, 5.448, 1.868], [8.205, 6.462, 2.529], [2.419, 1.387, 6.868], [7.186, 1.532, 5.071], [3.527, 1.588, 2.123], [8.622, 0.652, 2.981], [5.161, 3.107, 0.154], [3.349, 9.108, 3.448], [1.671, 3.891, 3.568], [4.549, 2.908, 7.384], [7.832, 3.366, 9.796], [9.521, 6.106, 4.902], [3.189, 7.951, 7.592], [5.153, 7.19, 3.763], [2.049, 6.268, 4.469], [9.79, 2.254, 5.599], [6.584, 4.35, 1.956], [2.353, 7.492, 0.282], [4.187, 4.946, 4.269], [0.339, 8.135, 3.236], [6.741, 1.639, 1.542], [0.441, 5.598, 2.318], [4.985, 0.303, 9.824], [1.213, 4.113, 6.212], [6.655, 9.123, 6.119], [1.403, 8.736, 5.767], [8.582, 5.881, 9.499], [1.301, 9.82, 1.231], [7.856, 7.023, 6.953]], "Si": [[5.716, 8.862, 0.113], [4.384, 6.942, 8.0], [6.645, 3.098, 0.904], [7.281, 0.198, 2.189], [0.303, 3.968, 2.545], [1.308, 8.729, 0.105], [3.898, 1.941, 6.296], [1.645, 8.326, 7.286], [9.929, 3.264, 6.934], [5.303, 6.004, 4.863], [0.233, 6.242, 9.029], [9.741, 6.674, 3.351], [6.458, 7.788, 7.026], [1.684, 1.245, 8.331], [2.794, 5.2, 3.485], [7.836, 4.571, 8.68], [1.2, 3.239, 9.761], [7.54, 4.852, 3.171], [2.719, 5.885, 0.293], [4.827, 8.523, 2.954], [6.172, 0.284, 5.033]]}}, "structure_relaxed_by_dft": {"cubic_cell_side_angstrom": 9.976, "positions_angstrom": {"Al": [[8.07, 5.644, 5.978], [4.818, 4.089, 8.622], [4.12, 1.647, 0.462], [3.532, 1.036, 3.862], [1.552, 9.154, 4.06], [1.078, 5.894, 5.908], [8.292, 7.4, 0.842], [1.546, 2.551, 4.94], [1.659, 1.368, 1.991], [8.601, 1.93, 4.206]], "N": [[3.861, 5.63, 9.02], [4.596, 0.71, 5.4], [0.781, 6.834, 7.523], [7.316, 8.96, 0.885], [2.551, 2.103, 9.573], [1.575, 1.029, 3.828], [1.246, 5.024, 9.681], [5.189, 6.643, 6.455], [1.353, 9.527, 8.534], [8.802, 3.677, 3.357], [8.711, 4.397, 7.251], [6.048, 9.685, 3.34], [0.71, 2.864, 1.366], [5.715, 7.91, 8.615], [0.426, 2.468, 8.361], [6.84, 5.282, 4.658]], "O": [[9.947, 7.665, 0.082], [6.328, 4.884, 8.365], [3.297, 2.685, 4.96], [4.845, 8.158, 1.35], [3.048, 5.438, 1.862], [8.216, 6.46, 2.541], [2.421, 1.403, 6.865], [7.179, 1.532, 5.078], [3.522, 1.59, 2.123], [8.62, 0.636, 2.981], [5.184, 3.1, 0.15], [3.345, 9.105, 3.429], [1.656, 3.879, 3.586], [4.56, 2.919, 7.373], [7.854, 3.407, 9.83], [9.509, 6.107, 4.915], [3.192, 7.937, 7.567], [5.145, 7.191, 3.765], [2.055, 6.261, 4.464], [9.796, 2.263, 5.61], [6.573, 4.354, 1.973], [2.369, 7.493, 0.272], [4.19, 4.93, 4.247], [0.334, 8.122, 3.242], [6.755, 1.654, 1.562], [0.45, 5.586, 2.335], [4.983, 0.29, 9.824], [1.207, 4.128, 6.229], [6.644, 9.11, 6.095], [1.419, 8.738, 5.754], [8.558, 5.921, 9.489], [1.311, 9.81, 1.236], [7.839, 7.03, 6.966]], "Si": [[5.711, 8.851, 0.103], [4.377, 6.926, 7.988], [6.657, 3.104, 0.917], [7.277, 0.196, 2.194], [0.3, 3.963, 2.55], [1.323, 8.739, 0.095], [3.91, 1.952, 6.291], [1.654, 8.335, 7.275], [9.926, 3.274, 6.948], [5.284, 6.001, 4.853], [0.221, 6.252, 9.011], [9.747, 6.662, 3.363], [6.438, 7.795, 7.01], [1.709, 1.257, 8.326], [2.789, 5.183, 3.483], [7.824, 4.58, 8.69], [1.199, 3.235, 9.764], [7.535, 4.834, 3.192], [2.709, 5.884, 0.284], [4.819, 8.52, 2.944], [6.162, 0.281, 5.027]]}}, "run_times": ["a learned potential's quench at 7 K/ps in LAMMPS, 4 melts to a run, 4 runs (398 to 401 atoms): 5,588 to 5,755 s each on 4 vCPUs (AMD EPYC).", "a learned potential's quench of 6 small cells in LAMMPS (80 atoms): 252 s on 4 vCPUs (AMD EPYC).", "r²SCAN relaxation, 6 runs (80 to 83 atoms): 16 to 47 s each on 16 vCPUs (AMD EPYC).", "r²SCAN single point, 6 runs (80 to 83 atoms): 5 to 15 s each on 16 vCPUs (AMD EPYC, Intel Xeon).", "HSE06 single point, 6 runs (80 to 83 atoms): 12 to 42 s each on 16 vCPUs (AMD EPYC, Intel Xeon)."]}